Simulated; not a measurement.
{"property": "local vibrational modes of a defect", "host": "bixbyite In₂O₃", "formula": "In2O3", "defect": "C on a site of O paired with Mo on a site of In", "symbol": "C_O–Mo_In", "charge": "+3", "space_group_of_the_host": "Ia-3", "series": ["Local modes of C on a site of O paired with another defect, in bixbyite In₂O₃", "Local modes of C_O–Mo_In in bixbyite In₂O₃, by charge", "Local modes of C_O–Mo_In(+3) across hosts"], "method": "Every value is calculated by DFT, and not measured, in the plane-wave PAW program VASP 6.6.1, and is in the meta-GGA r²SCAN unless it's under another method's name. The cell has 80 sites, on the lattice of r²SCAN in our DFT code, with one mean-value k-point, a cutoff of 500 eV and the PAW files C_GW_new, In_d, Mo_sv_GW and O_GW_new. Its charge has a uniform background, and its forces no correction for that. Each run began with a rough one in PBEsol, from neutral atoms, whose mismatch in charge can set off a BRMIX warning there. The form and spin that it starts from were the lowest at this charge in HSE06, in a search of many sites, shapes and spins in our DFT code, on an earlier build, in which this charge is stable for some Fermi levels. That leaves out states whose carrier spreads into the host's bands. Such a search misses a lower form in about 4% of cases. r²SCAN relaxed that start, and moved the light atom (C#1) by ±0.02 Å along three axes. The other force constants began as the perfect supercell's in r²SCAN, with guessed springs for new bonds. Those that a local mode needs were then calculated, by further moves along it, until at least 95% of it lay along calculated moves. That analysis is by our own code. To compare methods, the screened hybrid HSE06 and the GGAs PBEsol and RPBE were each set to relax the defect in that cell, and to move it there along the highest of those modes, up to three (only the highest of a degenerate set), allowing for a small change in their shape. All keep that one lattice. Each method's own would change its values. There is no dispersion term, spin–orbit coupling, temperature or zero-point expansion of the lattice.", "lab_check": "For modes of heavier atoms, r²SCAN passed a check against 45 measured lines in semiconductors, with none in an oxide. It found no mode for one. Its harmonic values of the rest were 2.0% off on average and 9% at worst, and its changes between defects in one host were 8% off, with the right sign in 269 of the 270 that were over 3%. HSE06 was about 2% off, and PBEsol and RPBE 3 to 4% too low. Over both H and heavier atoms, 45 isotope shifts were 4.6% off. Most of the measured lines were read in abstracts, reviews and tables, and no mode in a gap of the host's bands was among them.", "known_error": "In 95 defects in oxides, nitrides and other crystals with wide gaps, a cell of about twice this size changed local modes by 0.5% on average and 2.6% at most, but for one that relaxed otherwise. A 2×2×2 k-mesh changed those of about 120 defects by 0.2% on average and 3% at most. Harder PAW files at 950 eV changed 115 defects' modes by 0.5% on average and 7% at most. Moving every atom changed three defects' by at most 0.2%. A mode near a band's edge can count as local in one cell and not in another, and one can be missed if it's weakly localised, above all in a gap, or if it lies mostly on a displaced neighbour. Under 1,000 cm⁻¹ HSE06's values, which come from its forces, are now and then rough. ", "definitions": "A local mode here lies outside the perfect crystal's phonon bands (over 1% above their top, or in a gap and 2.5% clear of them), and has at least 30% of its kinetic energy on the light atoms and their neighbours. The defect's other atoms may have modes of their own, which are given apart, and only where they were calculated and lie over 2% above the bands. The point group is that of the atoms within about 3 Å of the defect, to 0.05 Å. Modes that it makes degenerate are given as one, at their mean, since the cell's shape and its k-points can split them, and can lower the point group too. Wavenumbers are harmonic unless they're called anharmonic, and are for each element's commonest isotope. Whether a mode shows in infrared absorption or Raman scattering isn't calculated. A light atom's force constants and own wavenumbers are with every other atom held, along its three principal axes, and aren't lines of a spectrum. Its quartiles are those of the wavenumbers among which its kinetic energy along that axis is shared once all atoms move. Inside the host's bands these are rough, since they rest mostly on the perfect crystal's force constants, and are no sharp lines. A small v is a vacancy.", "notes": ["The perfect host's force constants were calculated with the PAW file In_d_GW in place of In_d."], "structure_in_r²SCAN": {"shape": "One C lies between the sites, with 1 O at 1.33 Å, 1 Mo at 1.82 Å and 1 In at 2.45 Å. One Mo lies on a 6-fold site of In, with 1 C at 1.82 Å and 5 O at 2.03 to 2.13 Å. A 4-fold site of O is empty, 1.07 Å from the C and 2.07 Å from the Mo. Those two atoms are 1.82 Å apart. Of the host's other atoms, these have drawn apart: In–O from 2.23 to 3.23 Å.", "point_group": "C1", "atoms_Å": {"C#1": "0.000 0.000 0.000", "O#2": "-1.181 0.224 0.565", "Mo#3": "1.594 -0.877 0.029", "In#4": "-0.817 2.308 0.046", "O#5": "0.519 -1.880 1.487"}, "largest_force_left_eV/Å": 0.005}, "electrons_in_r²SCAN": {"net_spin_μB": 0, "least_gap_within_one_spin_at_the_k_point_eV": 1.53, "energies_of_other_net_spins_above_it_unrelaxed_eV": {"2 μB": 1.12}}, "top_of_the_host's_phonon_bands_in_r²SCAN": "628 cm⁻¹, from the force constants of a perfect cell of 160 sites. Those lack the long-range field of the longest longitudinal optical waves, which may lie higher, or in a gap. Without that field a gap among the optical bands can also close, and a mode in it then isn't listed.", "local_modes": [{"r²SCAN_wavenumber_cm⁻¹": 1280, "degeneracy": 1, "lies": "104% above the host's phonon bands", "motion": "C#1 moves to and fro between O#2 and Mo#3, lengthening one distance as it shortens the other: an asymmetric stretch.", "shares_of_its_kinetic_energy": {"C#1": 0.74, "O#2": 0.25}, "moves_for_a_longest_of_1": {"C#1": "0.90 -0.31 -0.31", "O#2": "-0.45 0.06 0.22"}, "changes_of_bonds_with_those_moves": {"C#1–O#2": 1.49, "C#1–Mo#3": -0.98, "C#1–In#4": 0.6}, "direction_of_C#1's_move": "26° from a ⟨100⟩ direction", "isotopes_in_r²SCAN": [{"change": "¹³C in place of ¹²C at C#1", "wavenumber_cm⁻¹": 1244, "shift_cm⁻¹": -36.8}, {"change": "¹⁸O in place of ¹⁶O at O#2", "wavenumber_cm⁻¹": 1263, "shift_cm⁻¹": -17.6}], "by_method_cm⁻¹": {"r²SCAN": 1280, "HSE06": 1396, "PBEsol": 1274, "RPBE": 1242}, "methods'_range_as_%_of_their_mean": 11.9}, {"r²SCAN_wavenumber_cm⁻¹": 687, "degeneracy": 1, "lies": "9% above the host's phonon bands", "shares_of_its_kinetic_energy": {"C#1": 0.56, "O#2": 0.12, "O#5": 0.12, "Mo#3": 0.02}, "moves_for_a_longest_of_1": {"C#1": "0.17 -0.85 0.50", "O#2": "0.34 0.01 -0.21", "Mo#3": "-0.05 0.05 -0.01", "O#5": "0.11 0.23 -0.31"}, "changes_of_bonds_with_those_moves": {"C#1–O#2": -0.3, "C#1–Mo#3": -0.64, "C#1–In#4": 0.86}, "direction_of_C#1's_move": "18° from a ⟨110⟩ direction", "isotopes_in_r²SCAN": [{"change": "¹³C in place of ¹²C at C#1", "wavenumber_cm⁻¹": 672, "shift_cm⁻¹": -14.3}], "by_method_cm⁻¹": {"r²SCAN": 687, "HSE06": 721, "PBEsol": 664, "RPBE": 668}, "methods'_range_as_%_of_their_mean": 8.4}], "light_atoms_in_r²SCAN": [{"atom": "C#1", "neighbours_Å": {"O#2": 1.328, "Mo#3": 1.82, "In#4": 2.449}, "principal_axes": [{"axis": "-0.90 0.34 0.28", "force_constant_eV/Å²": 55.6, "own_wavenumber_cm⁻¹": 1122, "quartiles_cm⁻¹": [690, 1280, 1280]}, {"axis": "-0.15 -0.84 0.53", "force_constant_eV/Å²": 15.5, "own_wavenumber_cm⁻¹": 592, "quartiles_cm⁻¹": [500, 690, 690]}, {"axis": "0.41 0.43 0.80", "force_constant_eV/Å²": 11.2, "own_wavenumber_cm⁻¹": 503, "quartiles_cm⁻¹": [420, 560, 580]}]}], "bonds_by_method_Å": {"C#1–O#2": {"r²SCAN": 1.328, "HSE06": 1.302, "PBEsol": 1.329, "RPBE": 1.343}}, "host_crystal": {"primitive_cell_Å": ["5.0785 5.0785 5.0785", "5.0785 -5.0785 -5.0785", "-5.0785 5.0785 -5.0785"], "supercell_matrices": {"80 sites": [[1, 0, 1], [0, 1, 1], [-1, -1, 0]]}}, "run_times": ["r²SCAN relaxation, force constants and local modes, in VASP, in the small cell (80 atoms): 1,573 s on 16 vCPUs (AMD EPYC).", "HSE06 relaxation and displacements, in VASP, in the small cell (80 atoms): 5,119 s on 32 vCPUs (Intel Xeon).", "PBEsol relaxation and displacements, in VASP, in the small cell (80 atoms): 732 s on 16 vCPUs (AMD EPYC).", "RPBE relaxation and displacements, in VASP, in the small cell (80 atoms): 689 s on 16 vCPUs (Intel Xeon).", "r²SCAN single point at another spin, in VASP, in the small cell (80 atoms): 177 s on 16 vCPUs (AMD EPYC)."]}